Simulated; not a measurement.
{"material": "I-42d CuGaS₂(101) on P6₃mc BeO(11-20)", "family": "junctions of semiconductors and insulators", "design": {"substrate": "BeO", "film": "CuGaS2", "fit": 1}, "method": "One abrupt interface between two stoichiometric slabs in vacuum, at 0 K, with the film strained to the substrate. Indices are on the axes of each space group's standard setting. Each crystal was relaxed beforehand in r²SCAN+rVV10 in VASP. The learned potential PET-MAD ranked its faces and endings, and with D3 chose the arrangement, and but for magnetic metals and some other magnets set the film's thinning and inner displacements and each slab's far face, which DFT holds as they are. r²SCAN+rVV10 in our DFT code (PAW, 480 eV, dipole correction) relaxed up to 6 Å on each side of the interface, and the same atoms of each slab alone, for up to three pairs of endings. The values are those of the pair with the highest work of separation less the cost of its two cuts, which is the potential's less what the bare slabs gain in DFT. Band edges are those of the unstrained bulk crystals in HSE06, plus any spin–orbit shift from r²SCAN in VASP, lined up by the atoms' potentials in each slab's middle, and followed to the interface along any field there.", "check_against_measurements": {"summary": "The valence offsets were compared with published measurements on 103 pairs, whatever face was measured, and the conduction offsets on 40, many of them derived from measured gaps. They were 0.91 and 0.93 eV off (root mean square). Half of the valence offsets were within 0.38 eV, but 19 missed by over 1 eV, and the worst by 3.9 eV. Sorted afterwards, those with a face that is said to be made neutral by a partly filled plane, or with a warning of a field, did no better than predicting no change, and those with a gap of over 6 eV were about 1.2 eV off. The work and the dipole are unchecked. About a fifth of the library was added after this comparison: most of its magnets, ordered alloys and semimetals, every crystal of over 24 atoms, and those with Pr, Nd or a noble gas.", "properties": {"valence offset": {"bar": "missed, with a mean error in a change of 0.92 eV, against a bar of 0.35 and 1.76 for predicting no change", "least_change_taken_as_resolved": "0.95 eV"}, "conduction offset": {"bar": "missed, with a mean error in a change of 0.70 eV, against a bar of 0.35 and 1.42 for predicting no change", "least_change_taken_as_resolved": "0.95 eV"}}}, "known_limit": "Our DFT code often warns that a k-mesh, which is shifted off Γ, lacks the crystal's symmetry. For 107 bulk crystals with that warning, the HSE06 gaps were within 0.1 eV of VASP's. Its effect on the slabs is untested.", "warnings": ["Nothing tests how far the two crystals would react in time, or whether this interface could be grown. Other faces, endings or oxygen contents can give very different values."], "substrate": {"formula": "BeO", "space_group": "P6_3mc", "lattice_lengths_A": [2.689, 2.689, 4.366], "face": "(11-20)", "cells_in_the_ending": 1, "outer_planes_before_relaxing": "Be₂O₂, Be₂O₂ at 1.3 Å, Be₂O₂ at 2.7 Å", "on_the_relaxed_bare_face": "each element's outermost atom lies at a depth of 0.0 Å for O and 0.2 Å for Be", "hse06_gap_eV": 9.59, "r2scan_rvv10_gap_without_spin_orbit_coupling_eV": 8.51, "spin_orbit_coupling_included": false, "bare_ionisation_energy_eV": 8.56, "bare_electron_affinity_eV": -1.03}, "film": {"formula": "CuGaS2", "space_group": "I-42d", "lattice_lengths_A": [5.306, 5.306, 10.462], "face": "(101)", "cells_in_the_ending": 1, "outer_planes_before_relaxing": "Cu, S at 0.6 Å, Cu at 1.2 Å, S at 1.8 Å", "on_the_relaxed_bare_face": "each element's outermost atom lies at a depth of 0.0 Å for S, 0.5 Å for Cu and 2.0 Å for Ga", "note": "The lattice lengths are the unstrained crystal's, and the bare levels the strained film's.", "hse06_gap_eV": 2.18, "r2scan_rvv10_gap_without_spin_orbit_coupling_eV": 1.28, "spin_orbit_coupling_included": true, "bare_ionisation_energy_eV": 5.88, "bare_electron_affinity_eV": 3.7}, "fit": "2 cells of CuGaS₂(101) on 3 of BeO(11-20), with [1-1-1] along [1-101], in 61.0 Å² and 224 atoms; the film is strained by +1.8% and −3.7% in the plane and +1.3% along its normal", "values": {"valence_offset_eV": 3.39, "conduction_offset_eV": -4.02, "work_of_separation_J_per_m2": 0.31, "shortest_distance_across_A": 2.13, "interface_dipole_eV": 0.71, "alignment": "straddling (type I), with the lower conduction edge in CuGaS₂ and the higher valence edge in CuGaS₂"}, "standard_errors": {}, "definitions": {"valence_offset_eV": "The film's valence edge less the substrate's.", "conduction_offset_eV": "The film's conduction edge less the substrate's.", "work_of_separation_J_per_m2": "The energy to part the interface into two relaxed slabs, with the film still strained.", "shortest_distance_across_A": "The shortest distance between an atom of the substrate and one of the film.", "interface_dipole_eV": "How far joining raises the film's levels against the substrate's, from where a common vacuum level puts them."}, "search": ["the learned potential PET-MAD, with D3's dispersion, relaxed 32 placings of 2 pairs of endings, and has a work of separation of 0.43 J/m² for this one", "BeO ends, before relaxing and in one cell of its face, in Be₂O₂, Be₂O₂ at 1.3 Å, Be₂O₂ at 2.7 Å", "CuGaS₂ ends, before relaxing and in one cell of its face, in Cu, S at 0.6 Å, Cu at 1.2 Å, S at 1.8 Å"], "other_endings": ["in the same DFT with CuGaS₂ ending in S, Ga at 0.6 Å, S at 1.2 Å, Ga at 1.8 Å, which ranks 0.03 J/m² behind: valence offset +3.00 eV, conduction offset −4.41 eV, dipole +0.56 eV and work of separation 0.26 J/m², with a bare ionisation energy of 6.12 eV for CuGaS₂ and Ga–O nearest across (its joined cell's furthest atom, of Ga, moved 0.89 Å)"], "bonding": "shortest distance across 2.13 Å (Cu–O, the film's atom first); contacts within 1.17 times their covalent radii and 0.7 Å of both atoms' shortest: Cu–O 3.3 per nm² at 2.13–2.25 Å, S–Be 1.6 per nm² at 2.32 Å, Cu–Be 1.6 per nm² at 2.55 Å", "structure": {"cell_A": [[4.366, 4.657, 0.0], [-8.732, 4.657, 0.0], [0.0, 0.0, 53.76]], "symbols": "Be Be O O Be Be O O Be Be O O Be Be O O Be Be O O Be Be O O Be Be O O Be Be O O Be Be O O Be Be O O Be Be O O Be Be O O Be Be O O Be Be O O Be Be O O Be Be O O Be Be O O Be Be O O Be Be O O Be Be O O Be Be O O Be Be O O Be Be O O Be Be O O Be Be O O Be Be O O Be Be O O Be Be O O Be Be O O Be Be O O Be Be O O Be Be O O Be Be O O Be Be O O Be Be O O Be Be O O S Ga S Ga S Cu S Cu S Ga S Ga S Cu S Cu S Ga S Ga S Cu S Cu S Ga S Ga S Cu S Cu S Ga S Ga S Cu S Cu S Ga S Ga S Cu S Cu S Ga S Ga S Cu S Cu S Ga S Ga S Cu S Cu S Ga S Ga S Cu S Cu S Ga S Ga S Cu S Cu", "substrate_atoms": 144, "positions_from_the_learned_potential_A": [[-0.11, 5.27, 7.19], [-6.66, 4.05, 7.19], [-1.61, 5.41, 7.01], [-3.79, 8.56, 7.01], [-4.36, 3.09, 8.27], [-2.18, 6.23, 8.28], [-1.65, 7.77, 8.31], [-3.83, 6.21, 8.31], [-0.0, 5.43, 9.68], [-6.55, 3.89, 9.68], [-1.65, 5.44, 9.66], [-3.83, 8.53, 9.66], [-4.37, 3.1, 11.0], [-2.18, 6.21, 11.0], [-1.65, 7.76, 11.0], [-3.83, 6.21, 11.0], [-0.0, 5.43, 12.35], [-6.55, 3.88, 12.35], [-1.65, 5.43, 12.35], [-3.83, 8.54, 12.35], [-4.37, 3.1, 13.69], [-2.18, 6.21, 13.69], [-1.65, 7.76, 13.69], [-3.83, 6.21, 13.69], [-0.0, 5.43, 15.04], [-6.55, 3.88, 15.04], [-1.65, 5.43, 15.04], [-3.83, 8.54, 15.04], [-4.37, 3.1, 16.38], [-2.18, 6.21, 16.38], [-1.65, 7.76, 16.38], [-3.83, 6.21, 16.38], [-0.01, 5.44, 17.72], [-6.55, 3.88, 17.71], [-1.65, 5.43, 17.74], [-3.83, 8.54, 17.72], [-4.37, 3.1, 19.04], [-2.19, 6.21, 19.07], [-1.64, 7.76, 19.07], [-3.83, 6.2, 19.06], [-0.02, 5.43, 20.45], [-6.54, 3.88, 20.44], [-1.66, 5.43, 20.47], [-3.83, 8.55, 20.39], [-4.51, 2.94, 21.53], [-2.28, 6.33, 21.74], [-1.63, 7.76, 21.72], [-3.83, 6.25, 21.69], [-4.47, 5.27, 7.19], [2.07, 4.05, 7.19], [-5.98, 5.41, 7.01], [0.57, 3.9, 7.01], [-4.36, 7.75, 8.27], [-6.55, 6.23, 8.28], [2.72, 3.11, 8.31], [0.54, 1.55, 8.31], [-4.37, 5.43, 9.68], [2.18, 3.89, 9.68], [-6.02, 5.44, 9.66], [0.53, 3.88, 9.66], [-4.37, 7.76, 11.0], [-6.55, 6.21, 11.0], [2.72, 3.1, 11.0], [0.53, 1.55, 11.0], [-4.37, 5.43, 12.35], [2.18, 3.88, 12.35], [-6.02, 5.43, 12.35], [0.53, 3.88, 12.35], [-4.37, 7.76, 13.69], [-6.55, 6.21, 13.69], [2.72, 3.1, 13.69], [0.53, 1.55, 13.69], [-4.37, 5.43, 15.04], [2.18, 3.88, 15.04], [-6.02, 5.43, 15.04], [0.53, 3.88, 15.04], [-4.37, 7.76, 16.38], [-6.55, 6.21, 16.38], [2.72, 3.1, 16.38], [0.53, 1.55, 16.38], [-4.36, 5.43, 17.71], [2.18, 3.88, 17.71], [-6.01, 5.43, 17.71], [0.54, 3.89, 17.72], [-4.36, 7.75, 19.02], [-6.55, 6.21, 19.02], [2.71, 3.11, 19.07], [0.53, 1.56, 19.03], [-4.35, 5.42, 20.43], [2.17, 3.91, 20.42], [-6.0, 5.43, 20.39], [0.54, 3.9, 20.42], [-4.44, 7.61, 21.47], [-6.63, 6.36, 21.47], [2.76, 3.09, 21.74], [0.61, 1.61, 21.59], [-0.11, 0.61, 7.19], [-2.29, 4.05, 7.19], [2.76, 5.41, 7.01], [-3.79, 3.9, 7.01], [0.0, 3.09, 8.27], [-2.18, 1.57, 8.28], [-1.65, 3.11, 8.31], [0.54, 6.21, 8.31], [-0.0, 0.77, 9.68], [-2.19, 3.89, 9.68], [2.72, 5.44, 9.66], [-3.83, 3.88, 9.66], [-0.0, 3.1, 11.0], [-2.18, 1.55, 11.0], [-1.65, 3.1, 11.0], [0.53, 6.21, 11.0], [-0.0, 0.78, 12.35], [-2.18, 3.88, 12.35], [2.72, 5.43, 12.35], [-3.83, 3.88, 12.35], [-0.0, 3.1, 13.69], [-2.18, 1.55, 13.69], [-1.65, 3.1, 13.69], [0.53, 6.21, 13.69], [-0.0, 0.78, 15.04], [-2.18, 3.88, 15.04], [2.72, 5.43, 15.04], [-3.83, 3.88, 15.04], [-0.0, 3.1, 16.38], [-2.18, 1.55, 16.38], [-1.65, 3.1, 16.38], [0.53, 6.21, 16.38], [-0.0, 0.77, 17.7], [-2.18, 3.89, 17.72], [2.72, 5.43, 17.72], [-3.83, 3.88, 17.73], [-0.01, 3.11, 19.02], [-2.2, 1.56, 19.03], [-1.65, 3.11, 19.08], [0.53, 6.21, 19.07], [0.02, 0.77, 20.38], [-2.19, 3.92, 20.45], [2.73, 5.43, 20.41], [-3.82, 3.88, 20.43], [-0.1, 2.93, 21.48], [-2.3, 1.68, 21.5], [-1.61, 3.04, 21.75], [0.57, 6.24, 21.72], [-5.19, 3.8, 46.75], [-1.93, 6.96, 45.62], [-4.13, 7.13, 45.74], [-5.14, 5.24, 45.03], [-0.78, 5.6, 44.28], [-1.94, 3.68, 43.8], [-4.09, 4.28, 43.2], [-0.87, 7.08, 42.55], [-3.03, 7.52, 41.97], [-4.14, 5.63, 41.37], [0.25, 6.13, 40.79], [-0.87, 4.25, 40.17], [-3.04, 4.71, 39.59], [-4.18, 2.84, 38.96], [-1.97, 7.95, 38.39], [-3.11, 6.08, 37.76], [-3.08, 1.91, 37.19], [-6.37, 4.68, 36.58], [-1.99, 5.18, 35.99], [-3.11, 3.3, 35.38], [-5.28, 3.76, 34.8], [-2.04, 6.54, 34.16], [-4.2, 7.0, 33.6], [-5.34, 5.13, 32.97], [-0.94, 5.62, 32.4], [-2.06, 3.73, 31.79], [-4.22, 4.23, 31.2], [-0.97, 7.0, 30.59], [-3.14, 7.46, 30.0], [-4.28, 5.59, 29.37], [0.12, 6.08, 28.8], [-1.05, 4.22, 28.19], [-3.18, 4.71, 27.55], [-4.27, 2.81, 26.96], [-2.1, 7.9, 26.42], [-3.19, 6.03, 25.65], [-3.13, 1.86, 25.21], [-6.93, 4.83, 24.97], [-1.99, 5.41, 23.86], [-2.27, 3.25, 23.72], [1.36, 3.8, 46.75], [0.25, 2.3, 45.62], [-1.95, 2.48, 45.74], [1.41, 5.24, 45.03], [-7.33, 5.6, 44.28], [-4.12, 8.34, 43.8], [2.46, 4.28, 43.2], [1.31, 2.43, 42.55], [-0.84, 2.86, 41.97], [2.41, 5.63, 41.37], [-6.3, 6.13, 40.79], [-7.42, 4.25, 40.17], [3.51, 4.71, 39.59], [2.37, 2.84, 38.96], [0.21, 3.3, 38.39], [-0.92, 1.42, 37.76], [-5.26, 6.57, 37.19], [0.18, 4.68, 36.58], [0.2, 0.52, 35.99], [-5.29, 7.96, 35.38], [1.27, 3.76, 34.8], [0.14, 1.89, 34.16], [-2.02, 2.34, 33.6], [1.21, 5.13, 32.97], [-7.49, 5.62, 32.4], [-4.24, 8.39, 31.79], [2.33, 4.23, 31.2], [1.21, 2.35, 30.59], [-0.96, 2.81, 30.0], [2.27, 5.59, 29.37], [-6.43, 6.02, 28.83], [-7.55, 4.16, 28.17], [3.38, 4.61, 27.7], [2.29, 2.75, 27.0], [0.12, 3.24, 26.5], [-1.0, 1.32, 25.89], [-5.42, 6.47, 25.17], [-0.21, 4.8, 24.97], [-0.09, 0.66, 24.01], [-5.5, 8.09, 23.69]], "relaxed_positions_A": [[-0.11, 5.27, 7.19], [-6.66, 4.05, 7.19], [-1.61, 5.41, 7.01], [-3.79, 8.56, 7.01], [-4.36, 3.09, 8.27], [-2.18, 6.23, 8.28], [-1.65, 7.77, 8.31], [-3.83, 6.21, 8.31], [-0.0, 5.43, 9.68], [-6.55, 3.89, 9.68], [-1.65, 5.44, 9.66], [-3.83, 8.53, 9.66], [-4.37, 3.1, 11.0], [-2.18, 6.21, 11.0], [-1.65, 7.76, 11.0], [-3.83, 6.21, 11.0], [-0.0, 5.43, 12.35], [-6.55, 3.88, 12.35], [-1.65, 5.43, 12.35], [-3.83, 8.54, 12.35], [-4.37, 3.1, 13.69], [-2.18, 6.21, 13.69], [-1.65, 7.76, 13.69], [-3.83, 6.21, 13.69], [-0.0, 5.43, 15.04], [-6.55, 3.88, 15.04], [-1.65, 5.43, 15.04], [-3.83, 8.54, 15.04], [-4.37, 3.1, 16.38], [-2.18, 6.21, 16.38], [-1.65, 7.76, 16.38], [-3.83, 6.21, 16.38], [-0.0, 5.44, 17.73], [-6.54, 3.88, 17.73], [-1.65, 5.43, 17.74], [-3.83, 8.54, 17.72], [-4.37, 3.11, 19.06], [-2.18, 6.21, 19.09], [-1.65, 7.77, 19.07], [-3.83, 6.21, 19.06], [-0.02, 5.44, 20.47], [-6.54, 3.88, 20.46], [-1.66, 5.44, 20.48], [-3.83, 8.56, 20.4], [-4.49, 2.95, 21.57], [-2.28, 6.33, 21.77], [-1.62, 7.76, 21.74], [-3.83, 6.27, 21.7], [-4.47, 5.27, 7.19], [2.07, 4.05, 7.19], [-5.98, 5.41, 7.01], [0.57, 3.9, 7.01], [-4.36, 7.75, 8.27], [-6.55, 6.23, 8.28], [2.72, 3.11, 8.31], [0.54, 1.55, 8.31], [-4.37, 5.43, 9.68], [2.18, 3.89, 9.68], [-6.02, 5.44, 9.66], [0.53, 3.88, 9.66], [-4.37, 7.76, 11.0], [-6.55, 6.21, 11.0], [2.72, 3.1, 11.0], [0.53, 1.55, 11.0], [-4.37, 5.43, 12.35], [2.18, 3.88, 12.35], [-6.02, 5.43, 12.35], [0.53, 3.88, 12.35], [-4.37, 7.76, 13.69], [-6.55, 6.21, 13.69], [2.72, 3.1, 13.69], [0.53, 1.55, 13.69], [-4.37, 5.43, 15.04], [2.18, 3.88, 15.04], [-6.02, 5.43, 15.04], [0.53, 3.88, 15.04], [-4.37, 7.76, 16.38], [-6.55, 6.21, 16.38], [2.72, 3.1, 16.38], [0.53, 1.55, 16.38], [-4.36, 5.43, 17.73], [2.18, 3.88, 17.72], [-6.01, 5.43, 17.72], [0.53, 3.89, 17.72], [-4.36, 7.76, 19.04], [-6.55, 6.21, 19.04], [2.71, 3.11, 19.08], [0.53, 1.56, 19.03], [-4.35, 5.43, 20.46], [2.18, 3.91, 20.45], [-6.0, 5.43, 20.4], [0.53, 3.9, 20.43], [-4.44, 7.63, 21.52], [-6.62, 6.36, 21.51], [2.76, 3.1, 21.75], [0.62, 1.62, 21.59], [-0.11, 0.61, 7.19], [-2.29, 4.05, 7.19], [2.76, 5.41, 7.01], [-3.79, 3.9, 7.01], [0.0, 3.09, 8.27], [-2.18, 1.57, 8.28], [-1.65, 3.11, 8.31], [0.54, 6.21, 8.31], [-0.0, 0.77, 9.68], [-2.19, 3.89, 9.68], [2.72, 5.44, 9.66], [-3.83, 3.88, 9.66], [-0.0, 3.1, 11.0], [-2.18, 1.55, 11.0], [-1.65, 3.1, 11.0], [0.53, 6.21, 11.0], [-0.0, 0.78, 12.35], [-2.18, 3.88, 12.35], [2.72, 5.43, 12.35], [-3.83, 3.88, 12.35], [-0.0, 3.1, 13.69], [-2.18, 1.55, 13.69], [-1.65, 3.1, 13.69], [0.53, 6.21, 13.69], [-0.0, 0.78, 15.04], [-2.18, 3.88, 15.04], [2.72, 5.43, 15.04], [-3.83, 3.88, 15.04], [-0.0, 3.1, 16.38], [-2.18, 1.55, 16.38], [-1.65, 3.1, 16.38], [0.53, 6.21, 16.38], [-0.0, 0.78, 17.71], [-2.18, 3.89, 17.73], [2.71, 5.43, 17.72], [-3.83, 3.88, 17.73], [-0.0, 3.11, 19.04], [-2.19, 1.56, 19.05], [-1.65, 3.11, 19.09], [0.53, 6.21, 19.07], [0.02, 0.78, 20.4], [-2.19, 3.91, 20.48], [2.73, 5.43, 20.42], [-3.83, 3.88, 20.45], [-0.09, 2.95, 21.53], [-2.28, 1.67, 21.56], [-1.61, 3.05, 21.77], [0.58, 6.24, 21.73], [-5.22, 3.76, 46.8], [-1.96, 6.92, 45.68], [-4.16, 7.09, 45.79], [-5.17, 5.2, 45.09], [-0.81, 5.56, 44.34], [-1.97, 3.65, 43.85], [-4.11, 4.24, 43.25], [-0.9, 7.05, 42.61], [-3.06, 7.48, 42.03], [-4.17, 5.59, 41.43], [0.22, 6.09, 40.84], [-0.9, 4.21, 40.22], [-3.07, 4.67, 39.64], [-4.21, 2.8, 39.01], [-2.0, 7.91, 38.45], [-3.13, 6.04, 37.82], [-3.1, 1.87, 37.24], [-6.4, 4.64, 36.64], [-2.02, 5.14, 36.05], [-3.13, 3.26, 35.43], [-5.3, 3.72, 34.85], [-2.07, 6.5, 34.22], [-4.23, 6.96, 33.65], [-5.37, 5.09, 33.02], [-0.97, 5.58, 32.45], [-2.08, 3.69, 31.84], [-4.25, 4.19, 31.26], [-1.0, 6.96, 30.64], [-3.17, 7.43, 30.06], [-4.3, 5.55, 29.43], [0.09, 6.04, 28.85], [-1.08, 4.17, 28.25], [-3.21, 4.67, 27.6], [-4.31, 2.77, 27.02], [-2.13, 7.86, 26.49], [-3.21, 5.99, 25.7], [-3.16, 1.82, 25.26], [-6.94, 4.75, 25.0], [-1.99, 5.42, 23.89], [-2.36, 3.3, 23.88], [1.33, 3.76, 46.8], [0.23, 2.26, 45.68], [-1.98, 2.44, 45.79], [1.38, 5.2, 45.09], [-7.36, 5.56, 44.34], [-4.15, 8.3, 43.85], [2.43, 4.24, 43.25], [1.29, 2.39, 42.61], [-0.87, 2.82, 42.03], [2.38, 5.59, 41.43], [-6.33, 6.09, 40.84], [-7.45, 4.21, 40.22], [3.48, 4.67, 39.64], [2.34, 2.8, 39.01], [0.18, 3.26, 38.45], [-0.95, 1.38, 37.82], [-5.29, 6.53, 37.24], [0.15, 4.64, 36.64], [0.17, 0.48, 36.05], [-5.32, 7.92, 35.43], [1.24, 3.72, 34.85], [0.11, 1.85, 34.22], [-2.05, 2.3, 33.65], [1.18, 5.09, 33.02], [-7.52, 5.58, 32.45], [-4.27, 8.35, 31.84], [2.3, 4.19, 31.26], [1.18, 2.31, 30.64], [-0.99, 2.77, 30.06], [2.24, 5.55, 29.43], [-6.46, 5.99, 28.87], [-7.58, 4.12, 28.24], [3.35, 4.57, 27.74], [2.26, 2.71, 27.06], [0.08, 3.2, 26.54], [-1.01, 1.27, 25.94], [-5.45, 6.41, 25.21], [-0.22, 4.74, 25.01], [-0.11, 0.65, 24.04], [-5.5, 8.07, 23.8]], "largest_force_eV_per_A": 0.051}, "run_times": ["structure search with the learned potential PET-MAD and D3 (224 atoms): 664 s on 16 vCPUs (Intel Xeon).", "r²SCAN+rVV10 potentials and edges of a bulk crystal in our DFT code, 2 runs (4 to 8 atoms): 3 to 7 s each on 16 vCPUs (AMD EPYC).", "HSE06 band edges of a bulk crystal in our DFT code, 2 runs (4 to 8 atoms): 4 to 11 s each on 16 vCPUs (AMD EPYC).", "r²SCAN+rVV10 relaxation of a slab in our DFT code, 5 runs (80 to 224 atoms): 94 to 2,903 s each on 16 vCPUs (AMD EPYC, Intel Xeon).", "r²SCAN+rVV10 single point of a slab in our DFT code, 5 runs (80 to 224 atoms): 53 to 371 s each on 16 vCPUs (Intel Xeon)."]}